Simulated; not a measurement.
{"material": "Pna2₁ CdP₂(100) on Ia-3 Y₂O₃(110)", "family": "junctions of semiconductors and insulators", "design": {"substrate": "Y2O3", "film": "CdP2", "fit": 1}, "method": "One abrupt interface between two stoichiometric slabs in vacuum, at 0 K, with the film strained to the substrate. Indices are on the axes of each space group's standard setting. Each crystal was relaxed beforehand in r²SCAN+rVV10 in VASP. The learned potential PET-MAD ranked its faces and endings, and with D3 chose the arrangement, and but for magnetic metals and some other magnets set the film's thinning and inner displacements and each slab's far face, which DFT holds as they are. r²SCAN+rVV10 in our DFT code (PAW, 480 eV, dipole correction) relaxed up to 6 Å on each side of the interface, and the same atoms of each slab alone, for up to three pairs of endings. The values are those of the pair with the highest work of separation less the cost of its two cuts, which is the potential's less what the bare slabs gain in DFT. Band edges are those of the unstrained bulk crystals in HSE06, plus any spin–orbit shift from r²SCAN in VASP, lined up by the atoms' potentials in each slab's middle, and followed to the interface along any field there.", "check_against_measurements": {"summary": "The valence offsets were compared with published measurements on 103 pairs, whatever face was measured, and the conduction offsets on 40, many of them derived from measured gaps. They were 0.91 and 0.93 eV off (root mean square). Half of the valence offsets were within 0.38 eV, but 19 missed by over 1 eV, and the worst by 3.9 eV. Sorted afterwards, those with a face that is said to be made neutral by a partly filled plane, or with a warning of a field, did no better than predicting no change, and those with a gap of over 6 eV were about 1.2 eV off. The work and the dipole are unchecked. About a fifth of the library was added after this comparison: most of its magnets, ordered alloys and semimetals, every crystal of over 24 atoms, and those with Pr, Nd or a noble gas.", "properties": {"valence offset": {"bar": "missed, with a mean error in a change of 0.92 eV, against a bar of 0.35 and 1.76 for predicting no change", "least_change_taken_as_resolved": "0.95 eV"}, "conduction offset": {"bar": "missed, with a mean error in a change of 0.70 eV, against a bar of 0.35 and 1.42 for predicting no change", "least_change_taken_as_resolved": "0.95 eV"}}}, "warnings": ["Only those faces of Y₂O₃ that have small cells were tried, so it may have one of lower energy.", "Nothing tests how far the two crystals would react in time, or whether this interface could be grown. Other faces, endings or oxygen contents can give very different values."], "substrate": {"formula": "Y2O3", "space_group": "Ia-3", "lattice_lengths_A": [10.585, 10.585, 10.585], "face": "(110)", "cells_in_the_ending": 1, "outer_planes_before_relaxing": "Y₃O₃, YO₃ at 0.4 Å, YO₃ at 1.9 Å, Y₃O₂ at 2.2 Å", "on_the_relaxed_bare_face": "each element's outermost atom lies at a depth of 0.0 Å for O and 0.1 Å for Y", "hse06_gap_eV": 5.68, "r2scan_rvv10_gap_without_spin_orbit_coupling_eV": 4.61, "spin_orbit_coupling_included": true, "bare_ionisation_energy_eV": 5.93, "bare_electron_affinity_eV": 0.25}, "film": {"formula": "CdP2", "space_group": "Pna2_1", "lattice_lengths_A": [9.919, 5.402, 5.17], "face": "(100)", "cells_in_the_ending": 1, "outer_planes_before_relaxing": "Cd, P at 0.3 Å, P₂ at 1.5 Å, P at 2.7 Å", "on_the_relaxed_bare_face": "each element's outermost atom lies at a depth of 0.0 Å for P and 0.2 Å for Cd", "note": "The lattice lengths are the unstrained crystal's, and the bare levels the strained film's.", "hse06_gap_eV": 2.12, "r2scan_rvv10_gap_without_spin_orbit_coupling_eV": 1.6, "spin_orbit_coupling_included": true, "bare_ionisation_energy_eV": 4.98, "bare_electron_affinity_eV": 2.86}, "fit": "6 cells of CdP₂(100) on 2 of Y₂O₃(110), with [010] along [001], in 158.5 Å² and 344 atoms; the film is strained by −2.0% and −3.5% in the plane and +2.5% along its normal", "values": {"valence_offset_eV": 2.42, "conduction_offset_eV": -1.14, "work_of_separation_J_per_m2": 1.02, "shortest_distance_across_A": 2.24, "interface_dipole_eV": 1.47, "alignment": "straddling (type I), with the lower conduction edge in CdP₂ and the higher valence edge in CdP₂"}, "standard_errors": {}, "definitions": {"valence_offset_eV": "The film's valence edge less the substrate's.", "conduction_offset_eV": "The film's conduction edge less the substrate's.", "work_of_separation_J_per_m2": "The energy to part the interface into two relaxed slabs, with the film still strained.", "shortest_distance_across_A": "The shortest distance between an atom of the substrate and one of the film.", "interface_dipole_eV": "How far joining raises the film's levels against the substrate's, from where a common vacuum level puts them."}, "search": ["the learned potential PET-MAD, with D3's dispersion, relaxed 64 placings of 2 pairs of endings, and has a work of separation of 1.11 J/m² for this one", "Y₂O₃ ends, before relaxing and in one cell of its face, in Y₃O₃, YO₃ at 0.4 Å, YO₃ at 1.9 Å, Y₃O₂ at 2.2 Å", "CdP₂ ends, before relaxing and in one cell of its face, in Cd, P at 0.3 Å, P₂ at 1.5 Å, P at 2.7 Å"], "other_endings": ["in the same DFT with Y₂O₃ ending in YO₃, Y₃O₂ at 0.4 Å, O at 0.6 Å, Y₃O₃ at 2.1 Å, which ranks 0.11 J/m² behind: valence offset +2.32 eV, conduction offset −1.24 eV, dipole +1.20 eV and work of separation 0.91 J/m², with a bare ionisation energy of 6.10 eV for Y₂O₃ and Cd–O nearest across (its joined cell's furthest atom, of Cd, moved 0.51 Å)"], "bonding": "shortest distance across 2.24 Å (Cd–O, the film's atom first); contacts within 1.17 times their covalent radii and 0.7 Å of both atoms' shortest: Cd–O 4.4 per nm² at 2.24–2.42 Å, P–Y 5.0 per nm² at 2.77–3.34 Å", "structure": {"cell_A": [[6.111, 8.643, 0.0], [-12.223, 8.643, 0.0], [0.0, 0.0, 50.4]], "symbols": "O Y O O Y Y O O Y O Y O O O Y Y O O O Y O Y O O Y Y O O Y O Y O O O Y Y O O O Y O Y O O Y Y O O Y O Y O O O Y Y O O O Y O Y O O Y Y O O Y O Y O O O Y Y O O O Y O Y O O Y Y O O Y O Y O O O Y Y O O O Y O Y O O Y Y O O Y O Y O O O Y Y O O O Y O Y O O Y Y O O Y O Y O O O Y Y O O O Y O Y O O Y Y O O Y O Y O O O Y Y O O O Y O Y O O Y Y O O Y O Y O O O Y Y O O O Y O Y O O Y Y O O Y O Y O O O Y Y O O O Y Cd P P P P Cd Cd P P P P Cd Cd P P P P Cd Cd P P P P Cd Cd P P P P Cd Cd P P P P Cd Cd P P P P Cd Cd P P P P Cd Cd P P P P Cd Cd P P P P Cd Cd P P P P Cd Cd P P P P Cd Cd P P P P Cd Cd P P P P Cd Cd P P P P Cd Cd P P P P Cd Cd P P P P Cd Cd P P P P Cd Cd P P P P Cd Cd P P P P Cd Cd P P P P Cd Cd P P P P Cd Cd P P P P Cd Cd P P P P Cd", "substrate_atoms": 200, "positions_from_the_learned_potential_A": [[0.86, 4.26, 6.58], [-7.91, 8.86, 6.76], [-8.39, 10.98, 6.64], [-5.57, 14.57, 6.79], [1.54, 2.23, 6.94], [4.61, 6.53, 6.97], [2.45, 6.98, 6.84], [-3.71, 10.61, 7.15], [-1.24, 4.17, 7.12], [-9.96, 8.66, 7.18], [1.72, 5.35, 8.28], [5.25, 7.83, 8.52], [-6.97, 9.46, 8.58], [-8.18, 13.87, 8.56], [-7.81, 11.64, 8.67], [-1.72, 7.27, 8.59], [-5.62, 12.03, 8.82], [2.09, 3.11, 8.86], [-0.47, 5.4, 8.82], [-4.75, 9.9, 8.92], [-0.73, 8.54, 10.23], [4.38, 6.63, 10.35], [2.06, 6.44, 10.31], [-0.46, 2.31, 10.5], [-1.51, 4.33, 10.57], [-7.64, 8.64, 10.58], [-5.64, 14.98, 10.63], [-8.17, 10.86, 10.8], [-10.49, 10.67, 10.8], [-5.37, 8.72, 10.89], [-1.33, 7.42, 12.19], [-5.64, 11.88, 12.27], [-8.17, 14.23, 12.28], [-0.47, 5.26, 12.35], [1.73, 5.68, 12.43], [-4.38, 10.0, 12.43], [2.06, 3.47, 12.52], [0.86, 7.84, 12.59], [-11.36, 9.45, 12.6], [-7.84, 12.02, 12.68], [3.92, 8.64, 13.99], [-4.78, 13.1, 14.06], [-2.33, 6.71, 14.07], [-8.44, 10.48, 14.22], [-7.64, 15.12, 14.31], [1.53, 2.16, 14.31], [-0.73, 2.48, 14.39], [2.33, 6.25, 14.54], [1.73, 8.5, 14.55], [-6.97, 12.97, 14.62], [-4.38, 9.58, 15.93], [2.19, 3.52, 16.01], [-0.86, 5.12, 16.02], [-11.23, 9.5, 16.09], [-1.73, 7.28, 16.18], [-7.84, 11.6, 16.18], [0.47, 7.7, 16.26], [5.12, 7.38, 16.33], [-6.58, 9.72, 16.34], [1.33, 5.54, 16.42], [-6.84, 12.87, 17.73], [1.33, 2.3, 17.8], [-4.05, 10.76, 17.81], [2.58, 6.62, 17.97], [-7.64, 8.64, 18.05], [-1.53, 4.32, 18.05], [-8.69, 10.66, 18.13], [-2.06, 6.52, 18.29], [-7.44, 14.98, 18.29], [0.73, 4.41, 18.37], [-7.47, 11.75, 19.7], [0.45, 7.57, 19.75], [-11.2, 9.88, 19.78], [-6.6, 9.56, 19.88], [-4.41, 9.99, 19.89], [1.74, 5.69, 19.88], [5.13, 7.8, 19.97], [-5.26, 12.17, 20.1], [-8.32, 13.79, 20.04], [-1.74, 7.72, 20.13], [0.98, 4.26, 21.44], [-7.85, 8.73, 21.59], [-8.44, 10.94, 21.59], [-5.45, 14.85, 21.76], [-10.69, 10.77, 21.83], [4.5, 6.54, 21.78], [2.28, 6.82, 21.84], [-3.83, 10.48, 22.03], [-1.28, 4.24, 21.94], [-10.05, 8.59, 22.21], [1.75, 5.22, 23.3], [5.07, 7.84, 23.65], [-7.03, 9.38, 23.65], [-8.25, 13.6, 23.05], [-7.86, 11.63, 23.66], [-1.6, 7.22, 23.58], [-5.65, 11.88, 23.66], [2.0, 3.05, 23.85], [-0.39, 5.45, 23.65], [-4.86, 9.72, 23.75], [-2.2, 12.9, 6.58], [1.26, 8.86, 6.76], [0.77, 10.98, 6.64], [-2.52, 5.92, 6.79], [-1.51, 10.87, 6.94], [-4.56, 6.53, 6.97], [-6.72, 6.98, 6.84], [-0.66, 1.96, 7.15], [-4.3, 12.81, 7.12], [-0.79, 8.66, 7.18], [-7.44, 5.35, 8.28], [-3.91, 7.83, 8.52], [2.2, 9.46, 8.58], [-5.13, 5.23, 8.56], [1.35, 11.64, 8.67], [-4.77, 15.91, 8.59], [-2.56, 3.38, 8.82], [-0.97, 11.75, 8.86], [-3.52, 14.04, 8.82], [-1.69, 1.26, 8.92], [-9.9, 8.54, 10.23], [-4.79, 6.63, 10.35], [-7.11, 6.44, 10.31], [-3.52, 10.95, 10.5], [-4.57, 12.97, 10.57], [1.52, 8.64, 10.58], [-2.58, 6.34, 10.63], [1.0, 10.86, 10.8], [-1.32, 10.67, 10.8], [3.8, 8.72, 10.89], [-4.38, 16.06, 12.19], [-2.58, 3.24, 12.27], [-5.12, 5.59, 12.28], [-3.53, 13.9, 12.35], [-7.44, 5.68, 12.43], [-1.33, 1.36, 12.43], [-0.99, 12.11, 12.52], [-8.31, 7.84, 12.59], [-2.19, 9.45, 12.6], [1.33, 12.02, 12.68], [-5.25, 8.64, 13.99], [-1.73, 4.46, 14.06], [-5.38, 15.36, 14.07], [0.73, 10.48, 14.22], [-4.58, 6.48, 14.31], [-1.53, 10.8, 14.31], [-3.78, 11.13, 14.39], [-6.84, 6.25, 14.54], [-7.44, 8.5, 14.55], [-3.92, 4.33, 14.62], [-1.33, 0.94, 15.93], [-0.86, 12.16, 16.01], [-3.92, 13.77, 16.02], [-2.06, 9.5, 16.09], [-4.78, 15.92, 16.18], [1.33, 11.6, 16.18], [-8.69, 7.7, 16.26], [-4.05, 7.38, 16.33], [2.58, 9.72, 16.34], [-7.84, 5.54, 16.42], [-3.78, 4.23, 17.73], [-1.73, 10.94, 17.8], [-0.99, 2.12, 17.81], [-6.58, 6.62, 17.97], [1.53, 8.64, 18.05], [-4.58, 12.96, 18.05], [0.47, 10.66, 18.13], [-5.12, 15.17, 18.29], [-4.38, 6.34, 18.29], [-2.33, 13.05, 18.37], [-4.37, 3.1, 19.67], [-8.69, 7.54, 19.8], [-2.08, 9.91, 19.78], [2.59, 9.58, 19.85], [-1.32, 1.36, 19.9], [-7.44, 5.66, 19.93], [-4.07, 7.78, 20.03], [-2.16, 3.52, 20.02], [-5.25, 5.13, 20.11], [-4.79, 16.33, 20.13], [-2.24, 12.94, 21.56], [1.33, 8.78, 21.55], [0.64, 11.02, 21.5], [-2.32, 6.21, 21.7], [-1.57, 10.77, 21.82], [-4.58, 6.43, 21.85], [-6.85, 6.76, 21.93], [-0.67, 1.86, 22.05], [-4.48, 12.82, 22.08], [-0.87, 8.64, 22.16], [-1.35, 13.82, 23.44], [-3.83, 7.7, 23.69], [2.24, 9.47, 23.45], [-5.21, 5.09, 23.52], [1.34, 11.57, 23.52], [-4.92, 15.96, 23.59], [-2.71, 3.3, 23.13], [-0.99, 11.59, 23.87], [-3.62, 14.19, 23.85], [-1.88, 1.37, 23.82], [0.16, 6.58, 43.59], [0.49, 4.07, 43.82], [-1.17, 3.66, 42.5], [-1.96, 7.09, 42.34], [-1.94, 5.25, 41.22], [-4.42, 4.77, 40.83], [-0.88, 5.49, 38.96], [1.62, 5.98, 38.58], [-1.36, 3.47, 37.43], [-1.76, 7.22, 37.31], [-3.14, 3.57, 36.16], [-3.49, 6.08, 35.78], [0.07, 6.8, 33.88], [0.43, 4.28, 33.5], [-1.26, 3.62, 32.35], [-1.87, 7.07, 32.23], [-1.94, 5.26, 31.08], [-4.44, 4.76, 30.7], [-0.91, 5.55, 28.7], [1.6, 6.15, 28.38], [-1.33, 3.5, 27.18], [-1.78, 7.25, 26.92], [-3.15, 3.48, 25.98], [-4.01, 5.95, 25.33], [-2.9, 2.26, 43.59], [3.54, 8.39, 43.82], [1.88, 7.98, 42.5], [1.1, 11.41, 42.34], [1.11, 9.58, 41.22], [-1.37, 9.09, 40.83], [2.18, 9.81, 38.96], [-1.44, 1.66, 38.58], [1.7, 7.79, 37.43], [1.29, 11.55, 37.31], [-0.08, 7.89, 36.16], [-0.44, 10.4, 35.78], [-2.99, 2.47, 33.88], [3.48, 8.61, 33.5], [1.8, 7.94, 32.35], [1.19, 11.39, 32.23], [1.11, 9.58, 31.08], [-1.38, 9.08, 30.7], [2.21, 9.78, 28.78], [-1.4, 1.7, 28.39], [1.8, 7.86, 27.07], [1.28, 11.57, 27.2], [-0.07, 8.06, 25.89], [-0.69, 10.58, 25.83], [-7.99, 12.34, 43.59], [-7.66, 9.83, 43.82], [-9.32, 9.42, 42.5], [2.12, 4.21, 42.34], [-10.09, 11.02, 41.22], [-0.35, 1.89, 40.83], [-9.02, 11.25, 38.96], [-6.53, 11.74, 38.58], [-9.5, 9.23, 37.43], [2.31, 4.34, 37.31], [-11.29, 9.33, 36.16], [0.58, 3.2, 35.78], [-8.08, 12.56, 33.88], [-7.72, 10.05, 33.5], [-9.41, 9.38, 32.35], [2.21, 4.19, 32.23], [-10.09, 11.02, 31.08], [-0.36, 1.88, 30.7], [-9.01, 11.26, 28.85], [-6.53, 11.74, 28.46], [-9.53, 9.27, 27.28], [2.27, 4.39, 27.28], [-11.26, 9.15, 25.94], [0.76, 3.07, 25.7], [-11.05, 8.02, 43.59], [-4.61, 14.16, 43.82], [-6.27, 13.74, 42.5], [5.17, 8.53, 42.34], [-7.04, 15.34, 41.22], [2.71, 6.21, 40.83], [-5.97, 15.57, 38.96], [-9.59, 7.42, 38.58], [-6.45, 13.55, 37.43], [5.37, 8.66, 37.31], [-8.23, 13.65, 36.16], [3.64, 7.52, 35.78], [-11.14, 8.24, 33.88], [-4.67, 14.37, 33.5], [-6.35, 13.7, 32.35], [5.26, 8.51, 32.23], [-7.04, 15.34, 31.08], [2.69, 6.2, 30.7], [-6.01, 15.6, 28.8], [-9.64, 7.48, 28.48], [-6.46, 13.56, 27.3], [5.32, 8.68, 27.1], [-8.23, 13.39, 26.05], [3.86, 7.22, 25.5], [-3.92, 9.46, 43.59], [-3.59, 6.95, 43.82], [-5.25, 6.54, 42.5], [-6.03, 9.97, 42.34], [-6.02, 8.14, 41.22], [-8.5, 7.65, 40.83], [-4.95, 8.37, 38.96], [-2.46, 8.86, 38.58], [-5.43, 6.35, 37.43], [-5.84, 10.1, 37.31], [-7.21, 6.45, 36.16], [-7.57, 8.96, 35.78], [-4.01, 9.68, 33.88], [-3.65, 7.17, 33.5], [-5.33, 6.5, 32.35], [-5.94, 9.95, 32.23], [-6.02, 8.14, 31.08], [-8.51, 7.64, 30.7], [-4.94, 8.36, 28.83], [-2.45, 8.7, 28.46], [-5.51, 6.39, 27.31], [-5.84, 10.12, 27.19], [-7.31, 6.31, 26.09], [-7.56, 8.8, 25.73], [-6.97, 5.14, 43.59], [-0.53, 11.28, 43.82], [-2.19, 10.86, 42.5], [-2.98, 14.3, 42.34], [-2.96, 12.46, 41.22], [-5.44, 11.98, 40.83], [-1.89, 12.69, 38.96], [-5.51, 4.54, 38.58], [-2.37, 10.67, 37.43], [-2.78, 14.43, 37.31], [-4.16, 10.77, 36.16], [-4.51, 13.28, 35.78], [-7.06, 5.36, 33.88], [-0.59, 11.49, 33.5], [-2.28, 10.82, 32.35], [-2.88, 14.27, 32.23], [-2.96, 12.46, 31.08], [-5.46, 11.96, 30.7], [-1.82, 12.79, 28.91], [-5.48, 4.58, 28.46], [-2.43, 10.66, 27.61], [-2.89, 14.43, 27.28], [-4.03, 10.71, 26.2], [-4.52, 13.14, 25.63]], "relaxed_positions_A": [[0.86, 4.26, 6.58], [-7.91, 8.86, 6.76], [-8.39, 10.98, 6.64], [-5.57, 14.57, 6.79], [1.54, 2.23, 6.94], [4.61, 6.53, 6.97], [2.45, 6.98, 6.84], [-3.71, 10.61, 7.15], [-1.24, 4.17, 7.12], [-9.96, 8.66, 7.18], [1.72, 5.35, 8.28], [5.25, 7.83, 8.52], [-6.97, 9.46, 8.58], [-8.18, 13.87, 8.56], [-7.81, 11.64, 8.67], [-1.72, 7.27, 8.59], [-5.62, 12.03, 8.82], [2.09, 3.11, 8.86], [-0.47, 5.4, 8.82], [-4.75, 9.9, 8.92], [-0.73, 8.54, 10.23], [4.38, 6.63, 10.35], [2.06, 6.44, 10.31], [-0.46, 2.31, 10.5], [-1.51, 4.33, 10.57], [-7.64, 8.64, 10.58], [-5.64, 14.98, 10.63], [-8.17, 10.86, 10.8], [-10.49, 10.67, 10.8], [-5.37, 8.72, 10.89], [-1.33, 7.42, 12.19], [-5.64, 11.88, 12.27], [-8.17, 14.23, 12.28], [-0.47, 5.26, 12.35], [1.73, 5.68, 12.43], [-4.38, 10.0, 12.43], [2.06, 3.47, 12.52], [0.86, 7.84, 12.59], [-11.36, 9.45, 12.6], [-7.84, 12.02, 12.68], [3.92, 8.64, 13.99], [-4.78, 13.1, 14.06], [-2.33, 6.71, 14.07], [-8.44, 10.48, 14.22], [-7.64, 15.12, 14.31], [1.53, 2.16, 14.31], [-0.73, 2.48, 14.39], [2.33, 6.25, 14.54], [1.73, 8.5, 14.55], [-6.97, 12.97, 14.62], [-4.38, 9.58, 15.93], [2.19, 3.52, 16.01], [-0.86, 5.12, 16.02], [-11.23, 9.5, 16.09], [-1.73, 7.28, 16.18], [-7.84, 11.6, 16.18], [0.47, 7.7, 16.26], [5.12, 7.38, 16.33], [-6.58, 9.72, 16.34], [1.33, 5.54, 16.42], [-6.84, 12.87, 17.73], [1.33, 2.3, 17.8], [-4.05, 10.76, 17.81], [2.58, 6.62, 17.97], [-7.64, 8.64, 18.05], [-1.53, 4.32, 18.05], [-8.69, 10.66, 18.13], [-2.06, 6.52, 18.29], [-7.44, 14.98, 18.29], [0.73, 4.41, 18.37], [-7.46, 11.75, 19.71], [0.45, 7.57, 19.74], [-11.2, 9.88, 19.77], [-6.6, 9.56, 19.86], [-4.41, 9.99, 19.9], [1.74, 5.69, 19.88], [5.13, 7.81, 19.95], [-5.26, 12.17, 20.09], [-8.31, 13.79, 20.03], [-1.74, 7.72, 20.14], [0.98, 4.27, 21.43], [-7.86, 8.73, 21.59], [-8.44, 10.94, 21.57], [-5.45, 14.85, 21.75], [-10.68, 10.77, 21.82], [4.5, 6.55, 21.79], [2.28, 6.82, 21.82], [-3.83, 10.49, 22.04], [-1.27, 4.24, 21.94], [-10.05, 8.59, 22.2], [1.75, 5.22, 23.29], [5.07, 7.85, 23.62], [-7.04, 9.4, 23.61], [-8.26, 13.6, 23.04], [-7.87, 11.63, 23.66], [-1.61, 7.22, 23.59], [-5.66, 11.88, 23.66], [2.0, 3.06, 23.83], [-0.39, 5.46, 23.63], [-4.88, 9.72, 23.76], [-2.2, 12.9, 6.58], [1.26, 8.86, 6.76], [0.77, 10.98, 6.64], [-2.52, 5.92, 6.79], [-1.51, 10.87, 6.94], [-4.56, 6.53, 6.97], [-6.72, 6.98, 6.84], [-0.66, 1.96, 7.15], [-4.3, 12.81, 7.12], [-0.79, 8.66, 7.18], [-7.44, 5.35, 8.28], [-3.91, 7.83, 8.52], [2.2, 9.46, 8.58], [-5.13, 5.23, 8.56], [1.35, 11.64, 8.67], [-4.77, 15.91, 8.59], [-2.56, 3.38, 8.82], [-0.97, 11.75, 8.86], [-3.52, 14.04, 8.82], [-1.69, 1.26, 8.92], [-9.9, 8.54, 10.23], [-4.79, 6.63, 10.35], [-7.11, 6.44, 10.31], [-3.52, 10.95, 10.5], [-4.57, 12.97, 10.57], [1.52, 8.64, 10.58], [-2.58, 6.34, 10.63], [1.0, 10.86, 10.8], [-1.32, 10.67, 10.8], [3.8, 8.72, 10.89], [-4.38, 16.06, 12.19], [-2.58, 3.24, 12.27], [-5.12, 5.59, 12.28], [-3.53, 13.9, 12.35], [-7.44, 5.68, 12.43], [-1.33, 1.36, 12.43], [-0.99, 12.11, 12.52], [-8.31, 7.84, 12.59], [-2.19, 9.45, 12.6], [1.33, 12.02, 12.68], [-5.25, 8.64, 13.99], [-1.73, 4.46, 14.06], [-5.38, 15.36, 14.07], [0.73, 10.48, 14.22], [-4.58, 6.48, 14.31], [-1.53, 10.8, 14.31], [-3.78, 11.13, 14.39], [-6.84, 6.25, 14.54], [-7.44, 8.5, 14.55], [-3.92, 4.33, 14.62], [-1.33, 0.94, 15.93], [-0.86, 12.16, 16.01], [-3.92, 13.77, 16.02], [-2.06, 9.5, 16.09], [-4.78, 15.92, 16.18], [1.33, 11.6, 16.18], [-8.69, 7.7, 16.26], [-4.05, 7.38, 16.33], [2.58, 9.72, 16.34], [-7.84, 5.54, 16.42], [-3.78, 4.23, 17.73], [-1.73, 10.94, 17.8], [-0.99, 2.12, 17.81], [-6.58, 6.62, 17.97], [1.53, 8.64, 18.05], [-4.58, 12.96, 18.05], [0.47, 10.66, 18.13], [-5.12, 15.17, 18.29], [-4.38, 6.34, 18.29], [-2.33, 13.05, 18.37], [-4.37, 3.1, 19.68], [-8.7, 7.54, 19.79], [-2.08, 9.91, 19.77], [2.59, 9.58, 19.84], [-1.32, 1.36, 19.91], [-7.44, 5.66, 19.94], [-4.07, 7.78, 20.02], [-2.16, 3.52, 20.02], [-5.25, 5.12, 20.1], [-4.8, 16.34, 20.15], [-2.23, 12.94, 21.54], [1.32, 8.78, 21.55], [0.65, 11.01, 21.49], [-2.32, 6.21, 21.69], [-1.57, 10.77, 21.82], [-4.59, 6.43, 21.85], [-6.85, 6.77, 21.91], [-0.67, 1.86, 22.04], [-4.47, 12.82, 22.09], [-0.87, 8.64, 22.15], [-1.34, 13.81, 23.44], [-3.83, 7.71, 23.67], [2.27, 9.46, 23.43], [-5.21, 5.09, 23.5], [1.36, 11.57, 23.53], [-4.92, 15.95, 23.6], [-2.7, 3.29, 23.12], [-0.98, 11.59, 23.85], [-3.62, 14.19, 23.82], [-1.86, 1.37, 23.81], [0.18, 6.6, 43.62], [0.51, 4.1, 43.85], [-1.15, 3.68, 42.53], [-1.94, 7.12, 42.37], [-1.92, 5.28, 41.24], [-4.4, 4.8, 40.86], [-0.86, 5.51, 38.98], [1.64, 6.01, 38.61], [-1.33, 3.5, 37.45], [-1.74, 7.25, 37.34], [-3.12, 3.59, 36.19], [-3.47, 6.11, 35.8], [0.09, 6.82, 33.91], [0.45, 4.31, 33.52], [-1.24, 3.64, 32.37], [-1.84, 7.1, 32.26], [-1.92, 5.28, 31.1], [-4.42, 4.79, 30.72], [-0.91, 5.59, 28.71], [1.61, 6.17, 28.39], [-1.34, 3.53, 27.17], [-1.79, 7.26, 26.92], [-3.19, 3.49, 25.99], [-4.02, 5.96, 25.33], [-2.88, 2.28, 43.62], [3.56, 8.42, 43.85], [1.9, 8.01, 42.53], [1.12, 11.44, 42.37], [1.13, 9.6, 41.24], [-1.35, 9.12, 40.86], [2.2, 9.83, 38.98], [-1.42, 1.68, 38.61], [1.72, 7.82, 37.45], [1.31, 11.57, 37.34], [-0.06, 7.92, 36.19], [-0.42, 10.43, 35.8], [-2.97, 2.5, 33.91], [3.5, 8.63, 33.52], [1.82, 7.96, 32.37], [1.21, 11.42, 32.26], [1.13, 9.6, 31.1], [-1.36, 9.11, 30.72], [2.22, 9.79, 28.79], [-1.39, 1.74, 28.39], [1.79, 7.88, 27.07], [1.26, 11.59, 27.23], [-0.07, 8.04, 25.87], [-0.67, 10.57, 25.82], [-7.97, 12.36, 43.62], [-7.64, 9.86, 43.85], [-9.3, 9.45, 42.53], [2.14, 4.24, 42.37], [-10.07, 11.04, 41.24], [-0.33, 1.92, 40.86], [-9.0, 11.27, 38.98], [-6.51, 11.77, 38.61], [-9.48, 9.26, 37.45], [2.33, 4.37, 37.34], [-11.26, 9.36, 36.19], [0.6, 3.22, 35.8], [-8.06, 12.58, 33.91], [-7.7, 10.07, 33.52], [-9.38, 9.4, 32.37], [2.23, 4.21, 32.26], [-10.07, 11.04, 31.1], [-0.34, 1.9, 30.72], [-9.0, 11.29, 28.85], [-6.51, 11.75, 28.47], [-9.53, 9.3, 27.25], [2.27, 4.41, 27.28], [-11.27, 9.14, 25.92], [0.75, 3.09, 25.69], [-11.03, 8.04, 43.62], [-4.59, 14.18, 43.85], [-6.25, 13.77, 42.53], [5.19, 8.56, 42.37], [-7.02, 15.36, 41.24], [2.73, 6.24, 40.86], [-5.95, 15.6, 38.98], [-9.56, 7.45, 38.61], [-6.43, 13.58, 37.45], [5.39, 8.69, 37.34], [-8.21, 13.68, 36.19], [3.66, 7.55, 35.8], [-11.11, 8.26, 33.91], [-4.65, 14.39, 33.52], [-6.33, 13.72, 32.37], [5.29, 8.54, 32.26], [-7.01, 15.37, 31.1], [2.71, 6.23, 30.72], [-5.98, 15.61, 28.82], [-9.61, 7.52, 28.49], [-6.45, 13.57, 27.31], [5.33, 8.69, 27.13], [-8.22, 13.41, 26.06], [3.86, 7.25, 25.53], [-3.9, 9.48, 43.62], [-3.57, 6.98, 43.85], [-5.23, 6.56, 42.53], [-6.01, 10.0, 42.37], [-6.0, 8.16, 41.24], [-8.48, 7.68, 40.86], [-4.93, 8.39, 38.98], [-2.43, 8.89, 38.61], [-5.41, 6.38, 37.45], [-5.82, 10.13, 37.34], [-7.19, 6.47, 36.19], [-7.55, 8.99, 35.8], [-3.98, 9.7, 33.91], [-3.63, 7.19, 33.52], [-5.31, 6.52, 32.37], [-5.92, 9.98, 32.26], [-6.0, 8.16, 31.1], [-8.49, 7.67, 30.72], [-4.91, 8.38, 28.85], [-2.42, 8.72, 28.47], [-5.51, 6.41, 27.32], [-5.83, 10.12, 27.19], [-7.31, 6.29, 26.09], [-7.55, 8.8, 25.73], [-6.95, 5.16, 43.62], [-0.51, 11.3, 43.85], [-2.17, 10.89, 42.53], [-2.96, 14.32, 42.37], [-2.94, 12.48, 41.24], [-5.42, 12.0, 40.86], [-1.87, 12.72, 38.98], [-5.49, 4.57, 38.61], [-2.35, 10.7, 37.45], [-2.76, 14.45, 37.34], [-4.13, 10.8, 36.19], [-4.49, 13.31, 35.8], [-7.04, 5.38, 33.91], [-0.57, 11.51, 33.52], [-2.25, 10.84, 32.37], [-2.86, 14.3, 32.26], [-2.94, 12.49, 31.1], [-5.43, 11.99, 30.72], [-1.84, 12.84, 28.9], [-5.49, 4.61, 28.49], [-2.41, 10.68, 27.62], [-2.92, 14.46, 27.27], [-4.01, 10.71, 26.2], [-4.53, 13.12, 25.61]], "largest_force_eV_per_A": 0.062}, "run_times": ["structure search with the learned potential PET-MAD and D3 (344 atoms): 1,116 s on 16 vCPUs (AMD EPYC).", "r²SCAN+rVV10 potentials and edges of a bulk crystal in our DFT code, 2 runs (12 to 40 atoms): 7 to 9 s each on 16 vCPUs (AMD EPYC).", "HSE06 band edges of a bulk crystal in our DFT code (40 atoms): 12 s on 60 vCPUs (AMD EPYC).", "HSE06 band edges of a bulk crystal in our DFT code (12 atoms): 13 s on 16 vCPUs (AMD EPYC).", "r²SCAN+rVV10 relaxation of a slab in our DFT code, 6 runs (144 to 344 atoms): 188 to 3,759 s each on 16 vCPUs (AMD EPYC, Intel Xeon).", "r²SCAN+rVV10 single point of a slab in our DFT code, 5 runs (144 to 344 atoms): 90 to 1,578 s each on 16 vCPUs (AMD EPYC, Intel Xeon)."]}